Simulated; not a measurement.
{"formula": "Gd6PoO12", "space_group": "R-3", "property": "magnetic ordering temperature, exchange couplings and magnons", "method": {"name": "r²SCAN fit to collinear orders' energies, with a classical Monte Carlo", "program": "The DFT code and UppASD 6.0.2", "known_error": "Our tests had too few crystals with such spins to give its error."}, "notes": ["These values belong to the calculated collinear order, which may well not be the real one, and another order would have others.", "The couplings are from the energies of collinear orders, with the relaxed crystal held. 13 runs were made, in cells of up to 38 atoms. The k-meshes have 24 to 54 points.", "The Curie–Weiss temperature is much rougher than an ordering temperature, and can have the wrong sign where couplings compete.", "A coupling's neighbours are the number of such pairs that an atom of its first site has, on average.", "With the same couplings, quantum spins S would have mean-field and Curie–Weiss temperatures (S + 1)/S times as large as these classical ones.", "The model leaves out the spins' dipolar energy, which matters where they order at a few kelvin.", "The values leave out spin–orbit coupling.", "The remaining notes are on the crystal's structure and ground state.", "Nearly all the compounds of Po from which the hull is built are copies of like elements' compounds, so a missing competing phase is likelier than usual.", "r²SCAN can choose the wrong magnetic order, or give one to a crystal that really has none."], "caution": "Some of these results are doubtful; see the notes after them.", "structure": {"cell": {"a": 10.019, "c": 9.541}, "sites": [["Gd", "18f", 0.041, 0.2528, 0.6432], ["Po", "3a", 0, 0, 0], ["O", "18f", 0.0325, 0.2232, 0.4007], ["O", "18f", 0.042, 0.1927, 0.8877]], "relaxed_in": "r²SCAN", "starting_structure": "a guess, made by putting other elements into another crystal's structure, with its cell estimated from like compounds, by learned potentials and a fit to DFT's volumes"}, "values": {"neel_temperature_K": 2.7, "mean_field_temperature_K": 9.7, "curie_weiss_temperature_K": -27, "model_keeps_the_order": null, "magnon_bandwidth_meV": null, "mean_spins_with_what_they_induce_μB": {"Gd": 7.0}, "chief_couplings": [{"pair": "Gd–Gd", "distance_Å": 3.61, "neighbours": 2, "spins": "opposed", "J_meV": -0.99}, {"pair": "Gd–Gd", "distance_Å": 3.65, "neighbours": 1, "spins": "opposed", "J_meV": -1.23}, {"pair": "Gd–Gd", "distance_Å": 3.68, "neighbours": 2, "spins": "parallel", "J_meV": -0.62}, {"pair": "Gd–Gd", "distance_Å": 3.72, "neighbours": 2, "spins": "opposed", "J_meV": -0.75}, {"pair": "Gd–Gd", "distance_Å": 4.08, "neighbours": 2, "spins": "parallel", "J_meV": -0.47}]}, "ground_state": {"method": "r²SCAN", "program": "dft", "energy_above_hull_meV_per_atom": 0, "magnetic_order": "antiferromagnetic"}, "notes_on_the_results": {"notes": ["They are fitted to E = −Σ J e·e over pairs of unit vectors, so a positive J favours parallel spins. There are 7 couplings, out to 5.4 Å, which take in those of longer bonds. Of the couplings, 2 are too small to tell from none, and taken as none. The fit misses the energies by 0.01 meV per spin, where those energies span 4.7 meV per spin.", "All of one atom's couplings add up to: Gd +2.50 meV. In such a sum each counts as positive where it favours this order. In the model, parallel spins lie 4.7 meV per spin above this order, with the structure held.", "Cooled in UppASD, the model ends in a spiral or canted state, 0.01 meV per spin below this order. That gain is 0.6% of the cooled state's energy. In that state the Gd–Gd pairs at 3.61 Å that are opposed in this order have a mean cosine of −0.90, and the Gd–Gd pairs at 3.68 Å that are parallel in this order have a mean cosine of +0.71. The gain is under twice what the fit misses its own energies by, so it doesn't show which state is really lower.", "In a classical Monte Carlo (UppASD) the cooled state orders at 2.7 K, against 9.7 K in mean field. That state isn't the collinear order that was calculated, but is nearly level with it and has no net moment either, so its temperatures are taken for the crystal's. Couplings that oppose this order cancel 47% of those that favour it. The Monte Carlo's figure is sensitive to errors in that share.", "The remaining notes are on the crystal's structure and ground state.", "Spin–orbit coupling narrows the gap in r²SCAN little, if at all. In our tests on such compounds of Pb, Bi or Po, that gap was typically 20 to 30% narrower than HSE06's, which may itself be too wide."]}, "run_times": {"this_property": ["r²SCAN single point, 2 runs (19 atoms, 54 k-points, spin-polarised): 31 to 52 s each on 4 vCPUs (AMD EPYC).", "r²SCAN single point, 11 runs (spin-polarised): from 19 s (38 atoms, 3×3×3 k-mesh) to 2.7 min (38 atoms, 24 k-points) on 16 vCPUs, summing to 14 min.", "UppASD, classical Heisenberg Monte Carlo temperature scan with the model's ground state (6 spins and 27 couplings per cell, supercells of some thousands of spins): 20 s on 16 vCPUs (AMD EPYC).", "Together these used 3.9 vCPU-hours."]}}